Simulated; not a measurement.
{"material": "amorphous Si₆₃Y₁₉Mg₁₈ oxynitride with 36% N", "family": "silicate, aluminate and oxynitride glasses", "design": {"Al": 0, "Mg": 18, "Sr": 0, "La": 0, "Y": 19, "Sc": 0, "Ta": 0, "Ti": 0, "nitrogen": 36}, "nominal_atomic_percent": {"Si": 25.59, "Y": 7.72, "Mg": 7.31, "O": 38.0, "N": 21.38}, "method": "One small cell of this glass, which a learned potential quenched from the melt. r²SCAN in the DFT code relaxed the atoms without spin, in a cell whose volume the potential had set, and HSE06 was run on the result. A gap lies between a cell's highest filled and lowest empty levels at Γ, so tail and defect states count. The formation energy is from the elements' crystals and O₂ and N₂ molecules, with no correction. The quench is many orders of magnitude faster than any real melt's, and the glass has no hydrogen or pores, so a deposited film may be denser or lighter. This composition may crystallise, unmix or lose nitrogen when it is really melted.", "check_against_measurements": "None of these values has been checked against measurements.", "atoms_in_the_cell": {"Mg": 6, "N": 16, "O": 31, "Si": 20, "Y": 6}, "shows_crystalline_order": false, "formation_energy_ev_per_atom": -2.412, "r2scan_gap_ev": 3.468, "hse06_gap_ev": 4.387, "relaxation": {"converged": true, "steps": 7, "energy_change_ev": -0.125, "largest_force_left_ev_per_angstrom": 0.029}, "structure_from_the_learned_potential": {"cubic_cell_side_angstrom": 9.953, "positions_angstrom": {"Mg": [[5.053, 7.196, 4.022], [6.716, 9.125, 2.148], [9.574, 8.058, 7.845], [6.603, 2.296, 1.355], [2.342, 9.574, 8.027], [3.728, 9.559, 5.408]], "N": [[9.463, 1.931, 6.295], [7.104, 2.175, 7.738], [0.977, 7.109, 6.617], [1.098, 1.538, 3.984], [8.653, 8.792, 0.957], [3.386, 3.155, 3.307], [1.999, 8.533, 1.898], [1.737, 1.893, 1.406], [7.378, 0.262, 5.615], [0.615, 6.448, 0.702], [1.686, 2.988, 6.579], [5.534, 8.225, 5.682], [3.708, 6.664, 7.265], [7.239, 7.88, 3.725], [9.827, 6.781, 3.954], [4.451, 2.726, 0.643]], "O": [[9.23, 1.357, 0.581], [4.849, 8.294, 2.302], [9.367, 3.713, 8.251], [7.742, 3.518, 0.177], [7.783, 5.126, 3.934], [3.04, 7.742, 4.744], [8.577, 9.913, 8.195], [6.718, 0.527, 0.209], [1.986, 4.021, 9.125], [3.593, 5.235, 1.64], [6.196, 7.591, 8.133], [4.249, 9.362, 7.653], [5.898, 3.87, 2.466], [4.778, 1.258, 5.221], [9.512, 4.893, 5.981], [0.87, 4.041, 2.622], [3.283, 7.568, 0.082], [5.239, 5.226, 4.545], [5.835, 5.832, 9.931], [8.394, 6.799, 9.111], [3.867, 0.15, 0.63], [8.146, 6.26, 1.749], [6.63, 2.939, 4.822], [2.704, 1.5, 8.849], [4.123, 3.277, 7.695], [2.443, 5.352, 5.105], [8.374, 7.555, 6.182], [1.043, 8.717, 9.149], [1.953, 0.28, 6.25], [7.068, 4.929, 7.863], [6.551, 0.989, 3.032]], "Si": [[4.896, 7.875, 7.189], [2.554, 2.977, 8.044], [3.145, 1.644, 0.591], [1.603, 7.756, 0.384], [8.127, 1.094, 6.937], [6.434, 4.312, 3.965], [6.306, 1.307, 4.624], [3.613, 8.651, 1.368], [9.707, 6.528, 5.623], [0.007, 3.544, 6.713], [7.689, 3.548, 8.511], [4.263, 3.79, 2.013], [6.848, 6.263, 8.79], [1.804, 2.699, 2.951], [7.17, 8.463, 5.326], [8.315, 0.172, 9.883], [8.989, 7.126, 0.687], [8.261, 6.583, 3.349], [2.527, 6.742, 6.009], [1.071, 1.505, 5.662]], "Y": [[5.234, 1.265, 8.547], [1.792, 6.087, 3.02], [3.85, 5.447, 9.322], [0.426, 0.18, 2.218], [0.143, 3.627, 0.531], [3.871, 3.691, 5.423]]}}, "structure_relaxed_by_dft": {"cubic_cell_side_angstrom": 9.953, "positions_angstrom": {"Mg": [[5.055, 7.207, 4.022], [6.711, 9.103, 2.14], [9.558, 8.058, 7.856], [6.543, 2.275, 1.346], [2.336, 9.538, 8.002], [3.722, 9.557, 5.39]], "N": [[9.472, 1.951, 6.308], [7.107, 2.182, 7.733], [1.016, 7.196, 6.611], [1.085, 1.558, 3.998], [8.639, 8.797, 0.944], [3.387, 3.16, 3.336], [1.989, 8.571, 1.901], [1.748, 1.857, 1.433], [7.401, 0.272, 5.592], [0.612, 6.462, 0.721], [1.689, 3.017, 6.579], [5.563, 8.215, 5.682], [3.746, 6.634, 7.254], [7.263, 7.884, 3.718], [9.829, 6.774, 3.961], [4.437, 2.703, 0.654]], "O": [[9.258, 1.342, 0.565], [4.844, 8.292, 2.282], [9.36, 3.724, 8.264], [7.729, 3.494, 0.185], [7.797, 5.097, 3.914], [3.072, 7.728, 4.738], [8.577, 9.917, 8.178], [6.727, 0.562, 0.172], [1.985, 3.992, 9.147], [3.578, 5.215, 1.638], [6.211, 7.596, 8.157], [4.256, 9.344, 7.646], [5.893, 3.866, 2.443], [4.788, 1.223, 5.221], [9.546, 4.94, 6.008], [0.871, 4.017, 2.595], [3.251, 7.56, 0.085], [5.246, 5.249, 4.514], [5.821, 5.835, 0.008], [8.385, 6.779, 9.13], [3.873, 0.128, 0.587], [8.139, 6.267, 1.753], [6.559, 2.952, 4.806], [2.689, 1.48, 8.836], [4.111, 3.271, 7.697], [2.422, 5.356, 5.12], [8.4, 7.578, 6.181], [1.037, 8.727, 9.146], [1.947, 0.294, 6.246], [7.035, 4.922, 7.893], [6.558, 0.98, 3.029]], "Si": [[4.928, 7.856, 7.183], [2.55, 2.965, 8.05], [3.134, 1.614, 0.575], [1.579, 7.781, 0.397], [8.129, 1.105, 6.92], [6.429, 4.32, 3.934], [6.3, 1.306, 4.617], [3.604, 8.65, 1.359], [9.749, 6.577, 5.634], [0.009, 3.569, 6.731], [7.692, 3.553, 8.522], [4.255, 3.779, 2.025], [6.833, 6.258, 8.823], [1.814, 2.69, 2.964], [7.191, 8.463, 5.326], [8.317, 0.182, 9.866], [8.983, 7.126, 0.692], [8.27, 6.57, 3.352], [2.551, 6.75, 6.012], [1.081, 1.53, 5.671]], "Y": [[5.229, 1.262, 8.498], [1.79, 6.071, 3.029], [3.834, 5.443, 9.346], [0.388, 0.174, 2.257], [0.143, 3.568, 0.546], [3.902, 3.754, 5.433]]}}, "run_times": ["a learned potential's quench at 7 K/ps in LAMMPS, 4 melts to a run, 4 runs (399 to 401 atoms): 4,289 to 5,832 s each on 4 vCPUs (AMD EPYC).", "a learned potential's quench of 6 small cells in LAMMPS (81 atoms): 227 s on 4 vCPUs (Intel Xeon).", "r²SCAN relaxation, 6 runs (79 to 81 atoms): 38 to 175 s each on 16 vCPUs (Intel Xeon).", "r²SCAN single point, 6 runs (79 to 81 atoms): 6 to 12 s each on 16 vCPUs (AMD EPYC, Intel Xeon).", "HSE06 single point, 6 runs (79 to 81 atoms): 14 to 34 s each on 16 vCPUs (AMD EPYC, Intel Xeon)."]}